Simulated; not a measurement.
{"reaction": "Al(CH3CH(CH3)O)(CH3)2 + AlH3 → AlH(CH3CH(CH3)O)(CH3) + AlH2(CH3)", "what": "Exchange of ligands in the gas: CH3 on Al changes places with H on the Al of AlH3.", "abbreviations": {"CH3CH(CH3)O": "isopropoxide"}, "about": "One reaction of two uncharged molecules in the gas. The first is a precursor for atomic layer or chemical vapour deposition, a fragment of one or the product of its earlier exchanges, and the other a co-reactant, etchant, by-product or radical that it may meet. Such reactions run where doses overlap, and are only analogues of those on a surface. The reaction was listed by rule, so the same pair may react faster in another way, and its molecules may never have been made. Each is taken as a monomer, though some, such as BH3 and many of Al's, dimerise. Formulas show which atoms are joined, and no multiple bonds.", "method": {"program": "PySCF 2.15.1, in Gaussian basis sets with density fitting. Elements beyond Kr have scalar-relativistic core potentials, and lighter ones no relativity.", "search": "The learned potential OrbMol-v2 searched each molecule's shapes, conformers and spins. It sought the path from random guesses with the bonds half made, and by drawing the free molecules together, and followed each saddle down on both sides. Isomers of one complex are taken to interconvert freely.", "structures": "The lowest few forms of each molecule and the lowest path's saddles were relaxed in ωB97X-D3(BJ), in def2-TZVP with def2-SVP on C and H. So were that path's intermediates, and the reactants' complex and the deepest one where the potential binds them by over 34 kJ/mol, in one whole spin. That functional also gave the harmonic vibrations (by finite differences), the dipoles, the Mayer bond orders and the Hirshfeld charges, whose free atoms are spherical, spin-restricted Hartree–Fock ones.", "energies": "Single points on those structures in def2-TZVPD, with no counterpoise correction. ωB97M-V is the main method, and each molecule has the spin that is lowest in it. Open shells are unrestricted, and so is a singlet saddle, pair's complex or molecule with a partly filled d shell, where ωB97X-D3(BJ) finds that lower. Those states were tested for stability only in that functional, from which the others start. The d⁰ molecules of Cr, Ru and Os were tested too, unless a doubt says otherwise, but are taken as open shells only where all four functionals prefer that by 8 kJ/mol or more, since exact exchange favours it. Other singlet molecules are restricted and untested. r²SCAN has no exact exchange, and usually puts barriers too low. Spin–orbit coupling is left out, but for the levels of free O, OH and halogen atoms, which are from separate first-order PBE0 runs in our DFT code.", "CCSD(T)": "On restricted Hartree–Fock orbitals with a frozen core, in def2-TZVPP, plus MP2's change on going to def2-QZVPP. It isn't extrapolated to a complete basis. Transition metals' outer s and p shells, and the d shells of Ga to Br and In to I, are correlated in these valence bases with no counterpoise correction, which overbinds their saddles and complexes (by up to 26 kJ/mol, or 39%, in a few tests in MP2).", "thermal_terms": "Ideal gases at 1 bar, of rigid rotors with unscaled harmonic vibrations, each in one conformer. The entropy of modes under about 100 cm⁻¹ is damped by Grimme's formula. All the methods share these terms.", "rates": "Transition-state theory from the free reactants over each saddle, with Eckart's tunnelling. That is in series with their meeting, as hard spheres 5 Å across, and with the products' parting, by detailed balance with such a meeting (or for a single product, with its falling apart at kT/h). They're forward rates, in the limit of high pressure, with any complex in a steady state. An error of 10 kJ/mol changes one eightfold at 300 °C. The shared entropies' error can be tenfold too, and isn't in the spread."}, "known_errors": ["Against measurements on small molecules, ωB97M-V missed three of our five marks. Its reaction enthalpies are off by 7 kJ/mol on average (8%) in 27 cases with no transition metal, which passed, and by 20 (24%) in 14 with one, which missed. Its 16 rates of abstraction are off threefold on average, which passed. Its 12 other rates are off twentyfold, and their changes between like cases by 106%, which missed. The worst are its only two of transition metals: Ti(NMe2)4 with NH3 is ten million times too slow, for no known reason, and Fe(CO)4 with H2, which changes spin, 20,000 times too fast. Its 20 activation energies are off by 7 kJ/mol (42%), which missed. In that order CCSD(T), which lacks that Ti case, is off by 6%, 16%, elevenfold, eightfold and 21%. Four more cases have no calculated rate. Nearly all the rates are of silanes and germanes, and none is of Mo, W, Ru, Rh or Ir, nor of an exchange between centres, a silylation, an addition to an oxo or a transfer of O.", "In 47 random cases with a rate, most of them small, a separate search from other random starts gave one over ten times higher in 1 (2%), by 300,000 times, and over ten times lower in 2.", "DFT refines only the potential's lowest saddle for a stage, unless that fails. "], "molecules": {"Al(CH3CH(CH3)O)(CH3)2": {"spin": "singlet", "reacting_bonds": ["Al–C 1.95 Å, order 1.08"], "charges_e": ["Al +0.61"], "dipole_D": 0.99, "symmetry_number": 1}, "AlH3": {"spin": "singlet", "reacting_bonds": ["Al–H 1.59 Å, order 0.95"], "charges_e": ["Al +0.49"], "dipole_D": 0.0, "symmetry_number": 6}, "AlH(CH3CH(CH3)O)(CH3)": {"spin": "singlet", "reacting_bonds": ["Al–H 1.59 Å, order 0.96"], "charges_e": ["Al +0.58"], "dipole_D": 0.26, "symmetry_number": 1}, "AlH2(CH3)": {"spin": "singlet", "reacting_bonds": ["Al–C 1.95 Å, order 1.07"], "charges_e": ["Al +0.52"], "dipole_D": 0.82, "symmetry_number": 2}}, "reaction_enthalpy_at_298_K_kJ_mol": {"ωB97M-V": 0.3, "PW6B95-D3(BJ)": -0.5, "PBE0-D3(BJ)": -0.2, "r²SCAN-D4": -0.4, "CCSD(T)": 0.8, "range": "1.3 kJ/mol, of values near zero", "signs": "too near zero to tell"}, "of_which_zero_point_kJ_mol": 1.7, "reaction_entropy_at_298_K_J_mol_K": 9.7, "ωB97M-V_reaction_free_energy_at_1_bar_kJ_mol": {"100 °C": -3.4, "200 °C": -4.4, "300 °C": -5.5, "400 °C": -6.5}, "paths": [{"whole_spin": "singlet", "tries": 100, "path": "The lowest found. A lower one may exist.", "stages": [{"no_barrier": "On the potential the free reactants can fall together into an intermediate with both the old and the new bonds with no barrier. ωB97X-D3(BJ) single points at 25 places on that approach, from +3 to -135 kJ/mol over those molecules in their lowest spins, show none over 4 kJ/mol, though one between two of them wouldn't show, and that functional and basis tend to bind more than ωB97M-V does."}, {"no_barrier": "On the potential the free products can fall together into an intermediate with both the old and the new bonds with no barrier. ωB97X-D3(BJ) single points at 26 places on that approach, from +3 to -138 kJ/mol over those molecules in their lowest spins, show none over 4 kJ/mol, though one between two of them wouldn't show, and that functional and basis tend to bind more than ωB97M-V does."}], "lowest_complexes_found": [{"what": "the products' complex", "enthalpy_over_the_free_reactants_at_298_K_kJ_mol": {"ωB97M-V": -188.9, "PW6B95-D3(BJ)": -195.7, "PBE0-D3(BJ)": -196.4, "r²SCAN-D4": -199.2, "range": "10.3 kJ/mol, 5% of their mean size", "signs": "agree"}, "entropy_at_298_K_J_mol_K": -180.2, "parting": ["Al–C 4.04 Å, order 0.00", "Al–H 3.66 Å, order 0.00"], "forming": ["Al–H 1.59 Å, order 0.97", "Al–C 1.95 Å, order 1.11"], "other_bonds_between_the_two": ["Al–Al 2.69 Å, order 0.18", "Al–H 1.75 Å, order 0.47", "O–Al 1.84 Å, order 0.64"], "charge_on_the_first_reactants_atoms_e": 0.03}, {"what": "the reactants' complex", "enthalpy_over_the_free_reactants_at_298_K_kJ_mol": {"ωB97M-V": -188.3, "PW6B95-D3(BJ)": -194.8, "PBE0-D3(BJ)": -195.6, "r²SCAN-D4": -198.4, "range": "10.1 kJ/mol, 5% of their mean size", "signs": "agree"}, "entropy_at_298_K_J_mol_K": -173.9, "parting": ["Al–C 1.95 Å, order 1.13", "Al–H 1.73 Å, order 0.51"], "forming": ["Al–H 1.77 Å, order 0.43", "Al–C 3.89 Å, order 0.00"], "other_bonds_between_the_two": ["Al–Al 2.68 Å, order 0.19", "O–Al 1.83 Å, order 0.66"], "charge_on_the_first_reactants_atoms_e": 0.08}, {"what": "an intermediate with both the old and the new bonds", "enthalpy_over_the_free_reactants_at_298_K_kJ_mol": {"ωB97M-V": -102.2, "PW6B95-D3(BJ)": -112.6, "PBE0-D3(BJ)": -115.3, "r²SCAN-D4": -117.9, "range": "15.7 kJ/mol, 14% of their mean size", "signs": "agree"}, "entropy_at_298_K_J_mol_K": -176.7, "parting": ["Al–C 2.14 Å, order 0.57", "Al–H 1.72 Å, order 0.49"], "forming": ["Al–H 1.74 Å, order 0.43", "Al–C 2.11 Å, order 0.64"], "other_bonds_between_the_two": ["Al–Al 2.57 Å, order 0.29"], "charge_on_the_first_reactants_atoms_e": 0.07}]}], "rates": {"no_saddle": "The methods enter only by the reaction's free energy, so their agreement says nothing of the rate's error.", "°C": [100, 200, 300, 400], "log10_rate_constant_cm3_per_molecule_and_s": {"ωB97M-V": [-9.5, -9.4, -9.4, -9.3], "PW6B95-D3(BJ)": [-9.5, -9.4, -9.4, -9.3], "PBE0-D3(BJ)": [-9.5, -9.4, -9.4, -9.3], "r²SCAN-D4": [-9.5, -9.4, -9.4, -9.3], "CCSD(T)": [-9.5, -9.4, -9.4, -9.4], "range": [0.0, 0.0, 0.0, 0.1]}, "ωB97M-V_log10_chance_per_collision": [-0.1, -0.1, -0.1, -0.1], "ωB97M-V_limited_at_300_°C_by": "the reactants' meeting, so this is only a ceiling, and the need to line up can make the real rate far lower"}, "doubts": ["Some of these results are doubtful; see the notes after them."], "notes_on_the_results": {"doubts": ["At 100 °C and 1 bar a complex's free energy in ωB97M-V is 120 kJ/mol under both the free reactants' and the products'. So once collisions have cooled it the pair can be held there, and the products may come far more slowly than this rate, which counts only free reactants."]}, "run_times": ["search over shapes, conformers and spins, with the learned potential OrbMol-v2, 4 runs (4 to 20 atoms): 13 to 70 s each on 4 vCPUs (AMD EPYC, Intel Xeon).", "ωB97X-D3(BJ) relaxations and vibrations, and single points in four functionals, in PySCF, 2 runs (17 to 20 atoms): 554 to 726 s each on 8 vCPUs (AMD EPYC).", "ωB97X-D3(BJ) relaxations and vibrations, and single points in four functionals, in PySCF, 2 runs (4 to 7 atoms): 15 to 45 s each on 4 vCPUs (AMD EPYC).", "search for a reaction's path, with the learned potential OrbMol-v2 (24 atoms): 425 s on 16 vCPUs (Intel Xeon).", "ωB97X-D3(BJ) single points along a path, in PySCF, 2 runs (24 atoms): 435 to 490 s each on 8 vCPUs (AMD EPYC).", "ωB97X-D3(BJ) relaxation of a complex, its vibrations, and single points in four functionals, in PySCF, 3 runs (24 atoms): 1,364 to 1,852 s each on 8 vCPUs (AMD EPYC).", "CCSD(T) in a triple-zeta basis, and MP2 in that and a quadruple-zeta one, in PySCF, 2 runs (17 to 20 atoms): 1,003 to 2,099 s each on 16 vCPUs (AMD EPYC, Intel Xeon).", "CCSD(T) in a triple-zeta basis, and MP2 in that and a quadruple-zeta one, in PySCF, 2 runs (4 to 7 atoms): 7 to 32 s each on 4 vCPUs (AMD EPYC)."]}